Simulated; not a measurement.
{"property": "how strain changes a point defect's energies", "host": "wurtzite AlN", "formula": "AlN", "defect": "Si on a site of Al paired with Zr on a site of Al", "symbol": "Si_Al–Zr_Al", "method": "Plane-wave PAW DFT, in a supercell of 300 sites with one k-point at Γ, Gaussian smearing of 0.01 eV and no symmetry, at 0 K and without vibrations, dispersion or spin–orbit coupling. Each charge starts from its own lowest site, structure and spin, which a search of many sites, rebonded shapes and random moves had found in r²SCAN and HSE06, without strain and with an older build. HSE06 relaxed the atoms to 0.005 eV/Å without strain, and to 0.01 at each strain of the series. DD-r²SCAN and r²SCAN each moved the atoms again, without strain. Each method has its own lattice and elastic constants, and its cutoff's middle is 510 eV in HSE06, 570 eV in DD-r²SCAN and 570 eV in r²SCAN. DD-r²SCAN is a dielectric-dependent global hybrid on r²SCAN, whose 23.6% of exact exchange is the inverse of r²SCAN's optical permittivity. G₀W₀ gives only the slope of the host's gap, on r²SCAN's orbitals and lattice and among 6×6×2 k-points, and warned that its gap or screening isn't converged. Each relaxed cell was searched for lower electronic states, with an open shell's net spin held. A strained one starts from the unstrained structure and magnetic order, so another form may come lower under strain. Dipoles come from the stress less the perfect supercell's, averaged over the defect's own symmetry. Charged formation energies have Kumagai and Oba's correction, with r²SCAN's static permittivity and its slope in the strain. Their dipoles take the band edge's own slope, in place of the program's estimated offset.", "known_error": "Against measurements, and as a share of their mean size, HSE06 missed the volumes of 12 dopants in Si, Ge, GaAs and diamond by 20% on average, the pressure shifts of 16 levels in Si, Ge, GaAs and InP by 19%, and the traceless dipoles of 6 defects in Si and diamond by 26%, with every clear sign right. Most of those levels' shifts are largely the band's own. No other host was checked, and so no oxide or nitride.", "definitions": "Strain and stress are positive in tension. The conventional cell's a lies along x and its b in the plane of x and y, and tensors are listed as xx, yy, zz, yz, xz and xy. The elastic dipole is minus the formation energy's slope in the strain, with the atoms' chemical potentials fixed. The relaxation volume is that energy's slope in the pressure, where 1 Å³ is 6.24 meV/GPa. It's the crystal's change of volume at a fixed number of sites. An atom's listed neighbours are only its nearest, and may leave out bonds that are over about a tenth longer. A charged defect's values depend on where its electrons go, and have the Fermi level tied to the valence band's top unless they name the conduction band. Where a strain splits either edge, dipoles and slopes take its mean, while the series takes the highest valence state and the lowest conduction one. Under biaxial strain the crystal is a film on the named plane with a free face, and under uniaxial stress a bar along the named direction with free sides, both by linear elasticity. Slopes are for the printed orientation under each equivalent plane or direction. The series takes at each sign the one that lowers the energy most, as if the defect could turn. Each charge is oriented and turned by itself, so the difference of two charges' printed slopes needn't be a level's. The values hold only for the printed form and its copies under the host's symmetry. Any form on an unlike site or along an unlike bond (basal instead of along c, or the reverse) wasn't strained, though it can lie close in energy and have slopes of the other sign.", "notes": ["At the charge +2: In the search this pair lay above its separated parts at every Fermi level, so it isn't bound, and would last only while they can't move.", "By the search it can also take the charge -2 and -1, at which it wasn't strained."], "host_crystal": {"space_group": "P6_3mc", "a_b_c_Å": {"HSE06": [3.105, 3.105, 4.968], "DD-r²SCAN": [3.094, 3.094, 4.951], "r²SCAN": [3.107, 3.107, 4.979]}, "volume_per_atom_Å3": {"HSE06": 10.37, "DD-r²SCAN": 10.26, "r²SCAN": 10.41}, "bulk_modulus_GPa": {"HSE06": 212, "DD-r²SCAN": 220, "r²SCAN": 210}, "elastic_constants_in_HSE06_GPa": {"C11": 406, "C12": 140, "C13": 110, "C33": 381, "C44": 123, "C66": 133}, "band_gap_eV": {"HSE06": 5.62, "DD-r²SCAN": 6.79, "r²SCAN": 4.91}, "gap_under_pressure_meV_per_GPa": {"HSE06": 43.7, "DD-r²SCAN": 43.8, "r²SCAN": 42.1, "G₀W₀": 47.5}, "dipole_to_add_per_unit_charge_for_the_conduction_band_in_HSE06_eV": [12.2, 12.2, 4.4, 0.0, 0.0, 0.0]}, "states": [{"charge": 2, "net_spin_μB": 0, "structure_in_HSE06": {"point_group_within_0.1_Å": "1", "in_words": "One Si has 4 N at 1.75 to 1.78 Å, and lies on a site of Al, which in the perfect crystal has 4 neighbours at a mean 1.89 Å. One Zr has 4 N at 2.02 to 2.08 Å, and lies on a site of Al, which in the perfect crystal has 4 neighbours at a mean 1.89 Å.", "nearest_atoms_Å": ["Si -0.80 -1.38 0.06", "Zr 0.80 1.38 -0.06", "N -2.23 -2.20 -0.51", "N -0.90 0.28 -0.56", "N -0.76 -1.32 1.83", "N 0.70 -2.15 -0.51", "N 2.48 0.41 -0.58", "N 0.81 3.32 -0.59", "N 0.80 1.37 2.00"]}, "Bader_charges_and_volumes_in_HSE06": "Si +3.13 e and 3.4 Å³; Zr +2.36 e and 11.2 Å³; the perfect host's Al +2.48 e and 3.7 Å³; the perfect host's N -2.48 e and 17.0 Å³", "elastic_dipole_eV": {"HSE06": [2.1, 3.3, 14.3, -0.1, 0.2, 1.2], "DD-r²SCAN": [2.4, 3.7, 14.8, -0.1, 0.2, 1.3], "r²SCAN": [2.5, 3.7, 15.3, -0.1, 0.2, 1.2]}, "relaxation_volume_Å3": {"HSE06": 5.3, "DD-r²SCAN": 5.4, "r²SCAN": 5.9}, "relaxation_volume_with_the_Fermi_level_at_the_conduction_band_Å3": {"HSE06": 19.3, "DD-r²SCAN": 19.5, "r²SCAN": 19.4}, "slopes_of_the_formation_energy": {"meV_per_%_of_biaxial_strain": {"(0 0 1)": {"HSE06": 29, "DD-r²SCAN": 22, "r²SCAN": 22}}, "meV_per_%_of_strain_under_uniaxial_stress": {"[1 0 0]": {"HSE06": 18, "DD-r²SCAN": 16, "r²SCAN": 15}, "[1 1 0]": {"HSE06": -7, "DD-r²SCAN": -10, "r²SCAN": -10}, "[0 1 0]": {"HSE06": 20, "DD-r²SCAN": 18, "r²SCAN": 17}}}}, {"charge": 1, "net_spin_μB": 1, "structure_in_HSE06": {"point_group_within_0.04_Å": "1", "in_words": "One Zr has 4 N at 2.03 to 2.20 Å and 1 Al at 2.93 Å, and lies 0.24 Å from a site of Al, which in the perfect crystal has 4 neighbours at a mean 1.89 Å. One Si has 4 N at 1.73 to 1.78 Å, and lies on a site of Al, which in the perfect crystal has 4 neighbours at a mean 1.89 Å. The host's other largest moves are N by 0.32 Å. The largest moments, in μB, are 0.59 on Zr.", "nearest_atoms_Å": ["Si 1.62 0.01 0.12", "Zr -1.62 -0.01 -0.12", "N 0.30 -0.91 -0.50", "N 3.07 -0.81 -0.45", "N 1.56 0.03 1.90", "N 1.55 1.70 -0.45", "N -3.35 -0.99 -0.54", "N -1.55 2.03 -0.55", "N -1.57 0.01 2.08", "Al -3.19 -0.91 -2.43"]}, "Bader_charges_and_volumes_in_HSE06": "Zr +1.98 e and 12.7 Å³; Si +3.13 e and 3.3 Å³", "elastic_dipole_eV": {"HSE06": [9.8, 5.1, 8.5, -0.7, 0.1, 1.1], "DD-r²SCAN": [10.8, 5.7, 9.0, -0.7, 0.1, 1.1], "r²SCAN": [10.6, 5.2, 9.1, -1.0, 0.3, 0.8]}, "relaxation_volume_Å3": {"HSE06": 5.9, "DD-r²SCAN": 6.2, "r²SCAN": 6.4}, "relaxation_volume_with_the_Fermi_level_at_the_conduction_band_Å3": {"HSE06": 12.9, "DD-r²SCAN": 13.2, "r²SCAN": 13.1}, "slopes_of_the_formation_energy": {"meV_per_%_of_biaxial_strain": {"(0 0 1)": {"HSE06": -101, "DD-r²SCAN": -115, "r²SCAN": -108}}, "meV_per_%_of_strain_under_uniaxial_stress": {"[1 0 0]": {"HSE06": -66, "DD-r²SCAN": -74, "r²SCAN": -73}, "[1 1 0]": {"HSE06": -33, "DD-r²SCAN": -37, "r²SCAN": -31}, "[0 1 0]": {"HSE06": -8, "DD-r²SCAN": -12, "r²SCAN": -12}}}}, {"charge": 0, "net_spin_μB": 2, "structure_in_HSE06": {"point_group_within_0.04_Å": "1", "in_words": "One Zr has 4 N at 2.11 to 2.31 Å, 1 N at 2.66 Å and 3 Al at 2.79 to 2.88 Å, and lies 0.35 Å from a site of Al, which in the perfect crystal has 4 neighbours at a mean 1.89 Å. One Si has 4 N at 1.71 to 1.79 Å, and lies on a site of Al, which in the perfect crystal has 4 neighbours at a mean 1.89 Å. The host's other largest moves are N by 0.41 Å and N by 0.31 Å. The largest moments, in μB, are 1.03 on Zr and 0.11 on Al.", "nearest_atoms_Å": ["Si 1.59 -0.01 0.19", "Zr -1.59 0.01 -0.19", "N 0.34 -0.99 -0.43", "N 3.06 -0.81 -0.39", "N 1.53 0.03 1.97", "N 1.51 1.69 -0.38", "N -1.62 2.10 -0.51", "N -3.43 -1.01 -0.49", "N -1.60 0.02 2.12", "N -1.62 0.04 -2.85", "Al -0.02 -0.89 -2.31", "Al -3.22 -0.91 -2.35", "Al -1.61 1.89 -2.36"]}, "Bader_charges_and_volumes_in_HSE06": "Zr +1.63 e and 14.2 Å³; Si +3.13 e and 3.4 Å³", "elastic_dipole_eV": {"HSE06": [13.9, 10.2, 4.4, -0.8, 1.2, -0.5], "DD-r²SCAN": [15.2, 11.3, 4.6, -1.0, 1.7, -0.6], "r²SCAN": [14.3, 10.5, 4.9, -1.1, 2.0, -0.7]}, "relaxation_volume_Å3": {"HSE06": 6.9, "DD-r²SCAN": 7.3, "r²SCAN": 7.3}, "slopes_of_the_formation_energy": {"meV_per_%_of_biaxial_strain": {"(0 0 1)": {"HSE06": -216, "DD-r²SCAN": -239, "r²SCAN": -222}}, "meV_per_%_of_strain_under_uniaxial_stress": {"[1 0 0]": {"HSE06": -101, "DD-r²SCAN": -111, "r²SCAN": -104}, "[1 1 0]": {"HSE06": -59, "DD-r²SCAN": -66, "r²SCAN": -59}, "[0 1 0]": {"HSE06": -71, "DD-r²SCAN": -79, "r²SCAN": -74}}}}], "levels": [{"transition": "(+2/+1)", "above_the_valence_band_eV": {"HSE06": 3.9, "DD-r²SCAN": 4.42, "r²SCAN": 3.38}, "growth_of_its_distance_from_the_valence_band_meV_per_GPa": {"HSE06": 4, "DD-r²SCAN": 5, "r²SCAN": 3}, "growth_of_its_distance_from_the_conduction_band_meV_per_GPa": {"HSE06": 40, "DD-r²SCAN": 39, "r²SCAN": 39}}, {"transition": "(+1/0)", "above_the_valence_band_eV": {"HSE06": 4.71, "DD-r²SCAN": 5.27, "r²SCAN": 4.11}, "growth_of_its_distance_from_the_valence_band_meV_per_GPa": {"HSE06": 6, "DD-r²SCAN": 7, "r²SCAN": 6}, "growth_of_its_distance_from_the_conduction_band_meV_per_GPa": {"HSE06": 37, "DD-r²SCAN": 37, "r²SCAN": 36}}], "agreement_of_the_methods": "Each of the defect's volumes and slopes has 3 methods. Of the 21 that aren't close to zero, they agree on every sign, and their range is a median 10% of the largest size. They agree on the order of the charges' volumes.", "series_in_HSE06": {"hydrostatic_pressure": {"volume_change_%": [-1.5, 0.0, 1.5], "pressure_GPa": [3.27, 0.0, -3.08], "band_gap_eV": [5.761, 5.623, 5.485], "charge_+2": {"change_in_formation_energy_meV": [108, 0, -103], "the_same_at_the_conduction_band_meV": [385, 0, -378], "mean_distance_from_Si_to_its_4_nearest_N_Å": [1.761, 1.768, 1.775], "mean_distance_from_Zr_to_its_4_nearest_N_Å": [2.035, 2.042, 2.048]}, "charge_+1": {"change_in_formation_energy_meV": [121, 0, -116], "the_same_at_the_conduction_band_meV": [259, 0, -253], "mean_distance_from_Zr_to_its_4_nearest_N_Å": [2.111, 2.119, 2.127], "mean_distance_from_Si_to_its_4_nearest_N_Å": [1.756, 1.763, 1.77]}, "charge_0": {"change_in_formation_energy_meV": [140, 0, -136], "mean_distance_from_Zr_to_its_4_nearest_N_Å": [2.172, 2.182, 2.193], "mean_distance_from_Si_to_its_4_nearest_N_Å": [1.754, 1.761, 1.768]}, "(+2/+1)_above_the_valence_band_eV": [3.916, 3.904, 3.891], "(+1/0)_above_the_valence_band_eV": [4.727, 4.708, 4.688]}, "biaxial_strain_on_(0 0 1)": {"strain_%": [-2.0, -1.0, 0.0, 1.0, 2.0], "stress_GPa": [-10.51, -5.05, 0.0, 4.65, 8.92], "volume_change_per_unit_strain": 1.42, "band_gap_eV": [6.014, 5.84, 5.623, 5.405, 5.189], "rise_of_the_valence_top_beyond_its_mean_slope_meV": [28, -2, 0, -4, -15], "charge_+2": {"change_in_formation_energy_meV": [-14, -36, 0, 19, 21], "the_same_at_the_conduction_band_meV": [769, 399, 0, -417, -847], "mean_distance_from_Si_to_its_4_nearest_N_Å": [1.755, 1.761, 1.768, 1.774, 1.781], "mean_distance_from_Zr_to_its_4_nearest_N_Å": [2.025, 2.033, 2.042, 2.051, 2.061]}, "charge_+1": {"change_in_formation_energy_meV": [236, 101, 0, -102, -206], "the_same_at_the_conduction_band_meV": [627, 318, 0, -320, -640], "mean_distance_from_Zr_to_its_4_nearest_N_Å": [2.097, 2.108, 2.119, 2.13, 2.14], "mean_distance_from_Si_to_its_4_nearest_N_Å": [1.751, 1.757, 1.763, 1.77, 1.776]}, "charge_0": {"change_in_formation_energy_meV": [443, 219, 0, -213, -420], "mean_distance_from_Zr_to_its_4_nearest_N_Å": [2.159, 2.17, 2.182, 2.194, 2.205], "mean_distance_from_Si_to_its_4_nearest_N_Å": [1.749, 1.755, 1.761, 1.768, 1.774]}, "(+2/+1)_above_the_valence_band_eV": [4.154, 4.04, 3.904, 3.783, 3.677], "(+1/0)_above_the_valence_band_eV": [4.915, 4.826, 4.708, 4.597, 4.494]}, "uniaxial_stress_along_[1 0 0]_unless_another_is_named": {"strain_%": [-1.0, 0.0, 1.0], "stress_GPa": [-3.53, 0.0, 3.35], "volume_change_per_unit_strain": 0.51, "band_gap_eV": [5.698, 5.623, 5.544], "charge_+2": {"direction": ["[0 1 0]", null, "[1 1 0]"], "change_in_formation_energy_meV": [-22, 0, -11], "the_same_at_the_conduction_band_meV": [129, 0, -168], "mean_distance_from_Si_to_its_4_nearest_N_Å": [1.765, 1.768, 1.769], "mean_distance_from_Zr_to_its_4_nearest_N_Å": [2.039, 2.042, 2.045]}, "charge_+1": {"direction": ["[0 1 0]", null, "[1 0 0]"], "change_in_formation_energy_meV": [6, 0, -69], "the_same_at_the_conduction_band_meV": [81, 0, -148], "mean_distance_from_Zr_to_its_4_nearest_N_Å": [2.115, 2.119, 2.122], "mean_distance_from_Si_to_its_4_nearest_N_Å": [1.761, 1.763, 1.765]}, "charge_0": {"direction": ["[1 1 0]", null, "[1 0 0]"], "change_in_formation_energy_meV": [57, 0, -102], "mean_distance_from_Zr_to_its_4_nearest_N_Å": [2.178, 2.182, 2.187], "mean_distance_from_Si_to_its_4_nearest_N_Å": [1.759, 1.761, 1.763]}, "(+2/+1)_above_the_valence_band_eV": [3.932, 3.904, 3.845], "(+1/0)_above_the_valence_band_eV": [4.759, 4.708, 4.675]}}, "run_times": ["HSE06 relaxation and search for lower states of the perfect supercell, in the DFT code (300 atoms): 30 s on one H100.", "HSE06 relaxation and search for lower states, in the DFT code, 3 runs (300 atoms): 33 to 56 s each on one H100.", "HSE06 relaxations and searches for lower states under strain of the perfect supercell, in the DFT code, 5 runs (300 atoms): 50 to 97 s each on one H200.", "HSE06 relaxations and searches for lower states under strain, in the DFT code, 3 runs (300 atoms): 207 to 340 s each on one H100.", "DD-r²SCAN relaxation and search for lower states of the perfect supercell, in the DFT code (300 atoms): 43 s on one H200.", "DD-r²SCAN relaxation and search for lower states, in the DFT code, 3 runs (300 atoms): 44 to 83 s each on one H100.", "r²SCAN relaxation and search for lower states of the perfect supercell, in the DFT code (300 atoms): 66 s on 16 vCPUs (AMD EPYC).", "r²SCAN relaxation and search for lower states, in the DFT code, 3 runs (300 atoms): 168 to 342 s each on 16 vCPUs (AMD EPYC 9755)."]}